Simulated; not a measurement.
{"formula": "Y2MgZrO6", "space_group": "P2_1/c", "property": "phonon spectrum", "method": {"name": "harmonic phonons by finite displacements in r²SCAN", "program": "The DFT code for the forces and phonopy 4.13 for the interpolation, with our own scripts for the force constants and sums", "known_error": "In our tests of r²SCAN on insulators without moments, the highest optical frequency at Γ, without any longitudinal shift, was typically 1.3% from the measured one (91 crystals) and the entropy at 298 K 1.2% (62), with nine in ten within about 6 and 4%, but one soft polar mode was 30% too low."}, "notes": ["The force constants are from frozen waves at 8 distinct wavevectors, on a superlattice that is at least 10 Å across.", "The LO–TO splitting is from Born charges and ε∞ found by perturbation theory with r²SCAN.", "The optical frequencies at Γ are without the shift of the longitudinal modes.", "The sums over the modes are given whether or not the crystal survives to each temperature, and leave out anharmonicity and thermal expansion.", "An instability between the calculated wavevectors could be missed, as could a weak one to a uniform strain.", "The Debye temperature is that of a Debye spectrum with the same mean frequency, and can lie far from the usual one, which rests on the sound waves.", "The dispersion's lines are in the reciprocal axes of the conventional cell, and run from Γ up to the wave that doubles the primitive cell. A point with * is interpolated, which is least sure for the lowest branches, and can make a real mode imaginary. At ζ = 0 the longitudinal modes have their shift for that direction.", "Wavevectors q are in the reciprocal axes of the conventional cell.", "The remaining notes are on the crystal's structure and ground state.", "The gap in r²SCAN is typically 20 to 30% too narrow, by our tests."], "values": {"has_imaginary_modes": false, "highest_frequency_cm-1": 696, "optical_frequencies_at_gamma_cm-1": [90, 121, 122, 133, 133, 136, 148, 157, 159, 176, 190, 200, 202, 213, 213, 235, 239, 265, 269, 270, 283, 286, 288, 301, 310, 312, 322, 326, 341, 348, 353, 378, 378, 388, 388, 398, 418, 423, 424, 432, 450, 457, 459, 492, 496, 501, 508, 511, 518, 521, 540, 554, 567, 584, 599, 679, 684], "highest_longitudinal_frequency_at_gamma_cm-1": 695, "frequencies_at_zone_boundary_cm-1": {"q = (1/2, 1/2, 1/2)": [48, 48, 95, 95, 130, 130, 134, 134, 141, 141, 176, 176, 192, 192, 204, 204, 218, 218, 233, 233, 257, 257, 260, 260, 270, 270, 302, 302, 332, 332, 347, 347, 359, 359, 381, 381, 390, 390, 416, 416, 425, 425, 436, 436, 466, 466, 477, 477, 512, 512, 539, 539, 544, 544, 596, 596, 621, 621, 682, 682], "q = (0, 1/2, 1/2)": [68, 68, 94, 94, 104, 104, 133, 133, 146, 146, 179, 179, 190, 190, 219, 219, 227, 227, 230, 230, 264, 264, 277, 277, 284, 284, 311, 311, 330, 330, 341, 341, 354, 354, 376, 376, 383, 383, 406, 406, 422, 422, 450, 450, 461, 461, 483, 483, 513, 513, 531, 531, 535, 535, 578, 578, 645, 645, 691, 691], "q = (0, 0, 1/2)": [73, 73, 83, 83, 101, 101, 133, 133, 150, 150, 170, 170, 174, 174, 203, 203, 215, 215, 242, 242, 257, 257, 275, 275, 299, 299, 308, 308, 323, 323, 336, 336, 367, 367, 379, 379, 399, 399, 405, 405, 424, 424, 448, 448, 476, 476, 502, 502, 514, 514, 524, 524, 544, 544, 556, 556, 631, 631, 683, 683], "q = (1/2, 0, 0)": [77, 84, 98, 111, 113, 119, 125, 128, 132, 141, 146, 169, 170, 195, 200, 208, 208, 222, 236, 241, 255, 261, 273, 278, 280, 286, 297, 308, 312, 338, 338, 353, 356, 363, 378, 382, 385, 389, 404, 413, 415, 419, 428, 446, 448, 466, 479, 488, 493, 507, 531, 541, 547, 551, 561, 598, 628, 654, 692, 695], "q = (1/2, 0, 1/2)": [82, 82, 94, 94, 105, 105, 122, 122, 140, 140, 174, 174, 187, 187, 210, 210, 217, 217, 221, 221, 258, 258, 274, 274, 283, 283, 310, 310, 319, 319, 352, 352, 365, 365, 366, 366, 382, 382, 412, 412, 432, 432, 438, 438, 442, 442, 486, 486, 497, 497, 536, 536, 559, 559, 573, 573, 645, 645, 694, 694], "q = (0, 1/2, 0)": [83, 83, 91, 91, 118, 118, 139, 139, 151, 151, 164, 164, 173, 173, 203, 203, 231, 231, 245, 245, 250, 250, 280, 280, 289, 289, 316, 316, 316, 316, 343, 343, 355, 355, 377, 377, 384, 384, 411, 411, 429, 429, 438, 438, 473, 473, 492, 492, 494, 494, 535, 535, 546, 546, 572, 572, 645, 645, 693, 693], "q = (1/2, 1/2, 0)": [100, 100, 104, 104, 107, 107, 130, 130, 143, 143, 166, 166, 202, 202, 204, 204, 212, 212, 227, 227, 249, 249, 259, 259, 285, 285, 304, 304, 334, 334, 343, 343, 377, 377, 386, 386, 398, 398, 401, 401, 419, 419, 429, 429, 467, 467, 476, 476, 513, 513, 526, 526, 566, 566, 578, 578, 626, 626, 684, 684]}, "dispersion_cm-1": {"(ζ, 0, 0)": {"ζ = 0": [0, 0, 0, 90, 122, 124, 133, 136, 136, 148, 157, 159, 176, 195, 202, 213, 213, 224, 235, 239, 265, 269, 270, 283, 286, 301, 310, 312, 322, 324, 326, 345, 348, 368, 378, 387, 388, 398, 410, 418, 424, 432, 450, 457, 459, 491, 496, 501, 508, 511, 518, 521, 527, 540, 554, 584, 599, 679, 684, 685], "ζ = 1/4*": [65, 67, 81, 102, 114, 114, 130, 130, 140, 147, 153, 172, 179, 193, 197, 204, 207, 216, 222, 242, 260, 272, 278, 280, 283, 291, 304, 312, 316, 319, 342, 357, 357, 360, 378, 386, 387, 394, 401, 412, 420, 424, 443, 444, 451, 482, 485, 495, 499, 507, 524, 537, 543, 545, 556, 588, 617, 664, 686, 694], "ζ = 1/2": [77, 84, 98, 111, 113, 119, 125, 128, 132, 141, 146, 169, 170, 195, 200, 208, 208, 222, 236, 241, 255, 261, 273, 278, 280, 286, 297, 308, 312, 338, 338, 353, 356, 363, 378, 382, 385, 389, 404, 413, 415, 419, 428, 446, 448, 466, 479, 488, 493, 507, 531, 541, 547, 551, 561, 598, 628, 654, 692, 695]}, "(0, ζ, 0)": {"ζ = 0": [0, 0, 0, 91, 121, 123, 133, 133, 136, 148, 157, 159, 176, 190, 200, 204, 213, 230, 239, 240, 266, 269, 270, 283, 288, 300, 301, 312, 322, 326, 334, 341, 353, 356, 378, 381, 388, 394, 398, 423, 424, 432, 450, 455, 459, 492, 496, 498, 501, 508, 511, 521, 536, 554, 567, 579, 599, 679, 684, 695], "ζ = 1/4*": [53, 62, 93, 106, 110, 110, 129, 140, 144, 146, 156, 161, 172, 186, 194, 214, 215, 222, 244, 244, 257, 266, 273, 284, 287, 297, 308, 310, 319, 321, 343, 349, 354, 357, 377, 381, 385, 388, 392, 422, 424, 431, 443, 450, 459, 490, 495, 496, 499, 501, 522, 522, 541, 550, 571, 578, 614, 669, 687, 696], "ζ = 1/2": [83, 83, 91, 91, 118, 118, 139, 139, 151, 151, 164, 164, 173, 173, 203, 203, 231, 231, 245, 245, 250, 250, 280, 280, 289, 289, 316, 316, 316, 316, 343, 343, 355, 355, 377, 377, 384, 384, 411, 411, 429, 429, 438, 438, 473, 473, 492, 492, 494, 494, 535, 535, 546, 546, 572, 572, 645, 645, 693, 693]}, "(0, 0, ζ)": {"ζ = 0": [0, 0, 0, 90, 122, 124, 133, 136, 148, 157, 159, 176, 176, 195, 200, 202, 213, 213, 235, 239, 265, 269, 274, 283, 286, 301, 310, 312, 322, 322, 326, 346, 348, 365, 378, 382, 387, 398, 418, 423, 424, 432, 450, 457, 459, 476, 496, 501, 507, 511, 518, 521, 540, 554, 556, 584, 599, 650, 679, 684], "ζ = 1/4*": [39, 45, 60, 90, 111, 117, 131, 139, 149, 153, 154, 178, 180, 194, 198, 202, 206, 214, 236, 245, 258, 269, 271, 279, 290, 305, 306, 313, 315, 325, 330, 344, 359, 365, 377, 382, 391, 397, 413, 418, 420, 431, 444, 454, 465, 484, 501, 501, 506, 511, 517, 529, 536, 553, 555, 568, 614, 644, 681, 684], "ζ = 1/2": [73, 73, 83, 83, 101, 101, 133, 133, 150, 150, 170, 170, 174, 174, 203, 203, 215, 215, 242, 242, 257, 257, 275, 275, 299, 299, 308, 308, 323, 323, 336, 336, 367, 367, 379, 379, 399, 399, 405, 405, 424, 424, 448, 448, 476, 476, 502, 502, 514, 514, 524, 524, 544, 544, 556, 556, 631, 631, 683, 683]}}, "density_of_states": {"bin_width_cm-1": 40, "percent_of_modes": [0, 3, 7, 8, 7, 8, 8, 8, 7, 9, 8, 5, 7, 6, 3, 2, 2, 3]}, "mean_frequency_cm-1": 340, "mean_frequency_by_element_cm-1": {"Y": 179, "Mg": 327, "Zr": 239, "O": 413}, "debye_temperature_of_the_mean_frequency_K": 652, "widest_gap_cm-1": 0, "zero_point_energy_meV_per_atom": 63.2, "vibrational_free_energy_meV_per_atom": {"50 K": 63, "100 K": 62, "200 K": 53, "298 K": 37, "600 K": -49, "1000 K": -220}, "vibrational_entropy_J_per_K_mol_atoms": {"50 K": 1.0, "100 K": 4.3, "200 K": 12.2, "298 K": 19.3, "600 K": 34.5, "1000 K": 46.7}, "isochoric_heat_capacity_J_per_K_mol_atoms": {"50 K": 2.5, "100 K": 7.5, "200 K": 15.6, "298 K": 19.6, "600 K": 23.3, "1000 K": 24.3}, "isochoric_specific_heat_at_298_K_J_per_g_K": 0.503, "mean_on_site_force_constant_N_per_m": {"Y": 221, "Mg": 167, "Zr": 398, "O": 181}, "rms_displacement_along_one_axis_at_298_K_Å": {"Y": 0.073, "Mg": 0.071, "Zr": 0.062, "O": 0.081}, "rms_displacement_along_one_axis_at_0_K_Å": {"Y": 0.037, "Mg": 0.049, "Zr": 0.033, "O": 0.056}, "rms_displacement_by_axis_at_298_K_Å": {"Y": {"a": 0.071, "b": 0.064, "c": 0.079}, "Mg": {"a": 0.07, "b": 0.067, "c": 0.069}, "Zr": {"a": 0.062, "b": 0.061, "c": 0.062}, "O": {"a": 0.079, "b": 0.076, "c": 0.085}}}, "structure": {"cell": {"a": 5.408, "b": 5.687, "c": 9.517, "beta": 123.51}, "sites": [["Y", "4e", 0.2239, 0.0629, 0.7464], ["Mg", "2a", 0, 0, 0], ["Zr", "2d", 0.5, 0, 0.5], ["O", "4e", 0.1273, 0.1948, 0.4361], ["O", "4e", 0.2343, 0.6977, 0.4281], ["O", "4e", 0.3825, 0.0566, 0.252]], "relaxed_in": "r²SCAN", "starting_structure": "a guess, made by putting other elements into a known structure and scaling its cell"}, "ground_state": {"method": "r²SCAN", "program": "dft", "energy_above_hull_meV_per_atom": 51, "magnetic_order": "none"}, "notes_on_the_results": {"notes": ["The zone's boundary is listed only where a wave doubles the cell. The softest mode there has 58% of its kinetic energy on Y, 24% on O and 17% on Zr.", "The spectrum has no gap wider than 6 cm⁻¹."]}, "run_times": {"this_property": ["r²SCAN single point, 37 runs (20 atoms, 48 k-points): 15 to 28 s each on 4 vCPUs (AMD EPYC), summing to 15 min.", "r²SCAN single point, 108 runs (40 atoms, 24 k-points): 11 to 18 s each on 16 vCPUs (AMD EPYC), summing to 26 min.", "r²SCAN DFPT permittivity and Born charges with their ground state (20 atoms, 36 k-points, further k-points of its own for the field's response): 14 s on 16 vCPUs (AMD EPYC).", "phonopy, phonon spectrum and thermal properties from given force constants (20 atoms): 13 s on 4 vCPUs (Intel Xeon).", "phonopy, phonon density of states from given force constants (20 atoms): 5 s on 4 vCPUs (Intel Xeon).", "phonopy, phonon dispersion from given force constants (20 atoms): 2 s on 4 vCPUs (Intel Xeon).", "Together these used 8.0 vCPU-hours."]}}